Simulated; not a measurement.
{"material": "R-3 NaBiO₃(0001) on Fd-3m Ge(100)", "family": "junctions of semiconductors and insulators", "design": {"substrate": "Ge", "film": "NaBiO3", "fit": 1}, "method": "One abrupt interface between two stoichiometric slabs in vacuum, at 0 K, with the film strained to the substrate. Indices are on the axes of each space group's standard setting. Each crystal was relaxed beforehand in r²SCAN+rVV10 in VASP. The learned potential PET-MAD ranked its faces and endings, and with D3 chose the arrangement, and but for magnetic metals and some other magnets set the film's thinning and inner displacements and each slab's far face, which DFT holds as they are. r²SCAN+rVV10 in our DFT code (PAW, 480 eV, dipole correction) relaxed up to 6 Å on each side of the interface, and the same atoms of each slab alone, for up to three pairs of endings. The values are those of the pair with the highest work of separation less the cost of its two cuts, which is the potential's less what the bare slabs gain in DFT. Band edges are those of the unstrained bulk crystals in HSE06, plus any spin–orbit shift from r²SCAN in VASP, lined up by the atoms' potentials in each slab's middle, and followed to the interface along any field there.", "check_against_measurements": {"summary": "The valence offsets were compared with published measurements on 103 pairs, whatever face was measured, and the conduction offsets on 40, many of them derived from measured gaps. They were 0.91 and 0.93 eV off (root mean square). Half of the valence offsets were within 0.38 eV, but 19 missed by over 1 eV, and the worst by 3.9 eV. Sorted afterwards, those with a face that is said to be made neutral by a partly filled plane, or with a warning of a field, did no better than predicting no change, and those with a gap of over 6 eV were about 1.2 eV off. The work and the dipole are unchecked. About a fifth of the library was added after this comparison: most of its magnets, ordered alloys and semimetals, every crystal of over 24 atoms, and those with Pr, Nd or a noble gas.", "properties": {"valence offset": {"bar": "missed, with a mean error in a change of 0.92 eV, against a bar of 0.35 and 1.76 for predicting no change", "least_change_taken_as_resolved": "0.95 eV"}, "conduction offset": {"bar": "missed, with a mean error in a change of 0.70 eV, against a bar of 0.35 and 1.42 for predicting no change", "least_change_taken_as_resolved": "0.95 eV"}}}, "known_limit": "Our DFT code often warns that a k-mesh, which is shifted off Γ, lacks the crystal's symmetry. For 107 bulk crystals with that warning, the HSE06 gaps were within 0.1 eV of VASP's. Its effect on the slabs is untested.", "warnings": ["Nothing tests how far the two crystals would react in time, or whether this interface could be grown. Other faces, endings or oxygen contents can give very different values."], "caution": "Some of these results are doubtful; see the notes after them.", "substrate": {"formula": "Ge", "space_group": "Fd-3m", "lattice_lengths_A": [5.658, 5.658, 5.658], "face": "(100)", "cells_in_the_ending": 1, "outer_planes_before_relaxing": "Ge, Ge at 1.4 Å, Ge at 2.8 Å", "hse06_gap_eV": 0.67, "r2scan_rvv10_gap_without_spin_orbit_coupling_eV": 0.44, "spin_orbit_coupling_included": true, "bare_ionisation_energy_eV": 4.45, "bare_electron_affinity_eV": 3.78}, "film": {"formula": "NaBiO3", "space_group": "R-3", "lattice_lengths_A": [5.579, 5.579, 15.631], "face": "(0001)", "cells_in_the_ending": 1, "outer_planes_before_relaxing": "Na, O₃ at 1.0 Å, Bi at 2.0 Å, Bi at 2.4 Å", "on_the_relaxed_bare_face": "each element's outermost atom lies at a depth of 0.0 Å for Na, 0.7 Å for O and 1.8 Å for Bi", "note": "The lattice lengths are the unstrained crystal's, and the bare levels the strained film's.", "hse06_gap_eV": 2.64, "r2scan_rvv10_gap_without_spin_orbit_coupling_eV": 1.68, "spin_orbit_coupling_included": true, "bare_ionisation_energy_eV": 6.79, "bare_electron_affinity_eV": 4.16}, "fit": "3 cells of NaBiO₃(0001) on 5 of Ge(100), with [1-210] along [001], in 80.0 Å² and 210 atoms; the film is strained by +1.4% and −2.4% in the plane and +0.5% along its normal", "values": {"valence_offset_eV": -3.34, "conduction_offset_eV": -1.37, "work_of_separation_J_per_m2": 2.63, "shortest_distance_across_A": 1.76, "interface_dipole_eV": -0.99, "alignment": "a broken gap (type III), with the lower conduction edge in NaBiO₃ and the higher valence edge in Ge"}, "standard_errors": {"valence_offset_eV": 0.2, "conduction_offset_eV": 0.2, "interface_dipole_eV": 0.2}, "definitions": {"valence_offset_eV": "The film's valence edge less the substrate's.", "conduction_offset_eV": "The film's conduction edge less the substrate's.", "work_of_separation_J_per_m2": "The energy to part the interface into two relaxed slabs, with the film still strained.", "shortest_distance_across_A": "The shortest distance between an atom of the substrate and one of the film.", "interface_dipole_eV": "How far joining raises the film's levels against the substrate's, from where a common vacuum level puts them.", "standard_errors": "Rough allowances for tied endings, a field in a slab, charge in r²SCAN's bands or a semimetal's gap on the k-mesh. They aren't statistical, and leave out the method's own error."}, "search": ["the learned potential PET-MAD, with D3's dispersion, relaxed 32 placings, and has a work of separation of 2.58 J/m² for this one", "Ge ends, before relaxing and in one cell of its face, in Ge, Ge at 1.4 Å, Ge at 2.8 Å", "NaBiO₃ ends, before relaxing and in one cell of its face, in Na, O₃ at 1.0 Å, Bi at 2.0 Å, Bi at 2.4 Å", "the far face of Ge, away from the interface, is capped with hydrogen, which the count of atoms includes"], "other_endings": [], "bonding": "shortest distance across 1.76 Å (O–Ge, the film's atom first); contacts within 1.17 times their covalent radii and 0.7 Å of both atoms' shortest: O–Ge 10.0 per nm² at 1.76–1.80 Å", "structure": {"cell_A": [[4.001, 4.001, 0.0], [-12.002, 8.002, 0.0], [0.0, 0.0, 56.0]], "symbols": "Ge Ge Ge Ge Ge Ge Ge Ge Ge Ge Ge Ge Ge Ge Ge Ge H H Ge Ge Ge Ge Ge Ge Ge Ge Ge Ge Ge Ge Ge Ge Ge Ge H H Ge Ge Ge Ge Ge Ge Ge Ge Ge Ge Ge Ge Ge Ge Ge Ge H H Ge Ge Ge Ge Ge Ge Ge Ge Ge Ge Ge Ge Ge Ge Ge Ge H H Ge Ge Ge Ge Ge Ge Ge Ge Ge Ge Ge Ge Ge Ge Ge Ge H H Na O O O Bi Bi O O O Na Na O O O Bi Bi O O O Na Na O O O Bi Bi O O O Na Na O O O Bi Bi O O O Na Na O O O Bi Bi O O O Na Na O O O Bi Bi O O O Na Na O O O Bi Bi O O O Na Na O O O Bi Bi O O O Na Na O O O Bi Bi O O O Na Na O O O Bi Bi O O O Na Na O O O Bi Bi O O O Na Na O O O Bi Bi O O O Na", "substrate_atoms": 90, "positions_from_the_learned_potential_A": [[-8.0, 10.01, 7.45], [-8.0, 8.01, 8.83], [-6.0, 8.01, 10.24], [-6.0, 10.01, 11.66], [-8.0, 10.0, 13.08], [-8.0, 12.0, 14.49], [-10.0, 8.0, 15.9], [-6.0, 10.0, 17.32], [-8.0, 10.0, 18.73], [-8.0, 8.0, 20.15], [-6.0, 8.0, 21.56], [-6.0, 10.0, 22.98], [-8.03, 10.04, 24.41], [-8.11, 7.91, 25.68], [-6.09, 8.03, 26.98], [-6.77, 9.97, 28.27], [-6.81, 10.02, 6.51], [-9.19, 10.01, 6.51], [-4.0, 6.01, 7.45], [-4.0, 4.01, 8.83], [-2.0, 4.01, 10.24], [-2.0, 6.01, 11.66], [-4.0, 6.0, 13.08], [-4.0, 8.0, 14.49], [-6.0, 4.0, 15.9], [-2.0, 6.0, 17.32], [-4.0, 6.0, 18.73], [-4.0, 4.0, 20.15], [-2.0, 4.0, 21.56], [-2.0, 6.0, 22.98], [-3.97, 6.06, 24.43], [-4.01, 4.06, 25.84], [-2.02, 3.87, 27.21], [-1.31, 5.73, 28.55], [-2.81, 6.02, 6.51], [-5.19, 6.01, 6.51], [-8.0, 6.01, 7.45], [-4.0, 8.01, 8.83], [-6.0, 4.01, 10.24], [-6.0, 6.01, 11.66], [-8.0, 6.0, 13.08], [-8.0, 8.0, 14.49], [-6.0, 8.0, 15.9], [-6.0, 6.0, 17.32], [-8.0, 6.0, 18.73], [-4.0, 8.0, 20.15], [-6.0, 4.0, 21.56], [-6.0, 6.0, 22.98], [-8.01, 5.94, 24.33], [-3.91, 8.07, 25.91], [-1.9, 7.9, 27.48], [-5.7, 6.83, 28.98], [-6.81, 6.02, 6.51], [-5.19, 10.01, 6.51], [0.01, 2.01, 7.45], [0.0, 0.01, 8.83], [-10.0, 8.01, 10.24], [2.0, 2.0, 11.66], [-0.0, 2.0, 13.08], [0.0, 4.0, 14.49], [2.0, 4.0, 15.9], [-10.0, 10.0, 17.32], [0.0, 2.0, 18.73], [0.0, 0.0, 20.15], [-10.0, 8.0, 21.56], [-10.0, 10.0, 22.98], [-0.01, 1.97, 24.35], [3.87, 4.07, 25.86], [-10.05, 7.98, 27.12], [-9.21, 9.81, 28.48], [1.19, 2.02, 6.51], [-1.19, 2.01, 6.51], [0.01, 6.01, 7.45], [0.0, 4.01, 8.83], [2.0, 4.01, 10.24], [-2.0, 2.0, 11.66], [0.0, 6.0, 13.08], [-4.0, 4.0, 14.49], [-2.0, 4.0, 15.9], [-2.0, 2.0, 17.32], [0.0, 6.0, 18.73], [0.0, 4.0, 20.15], [2.0, 4.0, 21.56], [-2.0, 2.0, 22.98], [0.0, 5.99, 24.46], [0.04, 3.87, 25.87], [1.94, 3.92, 27.47], [-2.81, 1.99, 28.6], [-2.81, 2.02, 6.51], [-1.19, 6.01, 6.51], [2.08, 2.79, 49.49], [-7.89, 10.3, 48.74], [-9.01, 7.52, 48.74], [-6.1, 8.01, 48.74], [-10.77, 7.7, 47.64], [-7.69, 8.62, 47.47], [-6.56, 10.03, 46.36], [-9.47, 8.8, 46.37], [-0.34, 0.3, 46.36], [-4.54, 9.51, 45.33], [-10.82, 7.74, 44.47], [-8.8, 7.17, 43.48], [-5.86, 8.44, 43.47], [-8.38, 10.3, 43.47], [-7.68, 8.62, 42.46], [-4.59, 9.54, 42.1], [-7.47, 6.99, 41.08], [-6.4, 9.71, 41.09], [-9.22, 9.19, 41.08], [-10.78, 7.75, 40.08], [-7.71, 8.62, 39.24], [0.98, 1.39, 38.24], [-8.09, 10.67, 38.23], [-9.27, 7.19, 38.23], [-4.56, 9.51, 37.22], [-10.81, 7.76, 36.86], [-9.69, 9.21, 35.84], [3.38, 3.93, 35.85], [-6.11, 10.08, 35.85], [-7.76, 8.72, 34.81], [2.14, 2.9, 34.08], [-7.86, 10.29, 32.62], [-8.73, 7.68, 32.76], [-5.68, 8.18, 32.42], [-10.71, 7.89, 31.62], [-7.45, 8.6, 31.48], [-6.43, 9.91, 30.02], [-9.21, 9.3, 30.19], [-0.45, 0.61, 30.25], [-4.47, 9.52, 30.69], [-3.25, 4.12, 49.49], [-1.22, 3.64, 48.74], [1.66, 4.85, 48.74], [0.56, 1.34, 48.74], [-0.1, 5.03, 47.64], [-1.02, 1.95, 47.47], [0.11, 3.36, 46.36], [-2.8, 2.14, 46.37], [-1.68, 5.63, 46.36], [2.13, 2.84, 45.33], [-0.15, 5.07, 44.47], [1.87, 4.5, 43.48], [0.81, 1.77, 43.47], [-1.71, 3.63, 43.47], [-1.01, 1.95, 42.46], [2.08, 2.87, 42.1], [3.2, 4.32, 41.08], [0.27, 3.04, 41.09], [-2.55, 2.52, 41.08], [-0.12, 5.09, 40.08], [-1.04, 1.96, 39.24], [-0.35, 6.72, 38.24], [-1.42, 4.0, 38.23], [1.4, 4.52, 38.23], [2.1, 2.84, 37.22], [-0.14, 5.09, 36.86], [-3.03, 2.54, 35.84], [-1.96, 5.27, 35.85], [0.56, 3.41, 35.85], [-0.94, 1.94, 34.75], [-3.09, 4.14, 34.15], [-1.43, 3.62, 32.88], [1.87, 4.86, 32.76], [0.7, 1.66, 32.74], [-0.19, 5.24, 32.06], [-0.95, 2.13, 31.53], [0.14, 3.68, 30.63], [-2.75, 2.48, 30.33], [-1.76, 5.66, 30.23], [2.18, 3.08, 31.33], [-4.59, 9.46, 49.49], [-6.55, 4.97, 48.74], [-3.68, 6.18, 48.74], [-0.77, 6.67, 48.74], [-5.43, 6.36, 47.64], [-2.35, 7.29, 47.47], [-5.22, 4.7, 46.36], [-4.13, 7.47, 46.37], [-7.01, 6.97, 46.36], [-3.21, 4.17, 45.33], [-5.48, 6.4, 44.47], [-3.46, 5.83, 43.48], [-4.53, 3.11, 43.47], [-7.05, 4.97, 43.47], [-2.34, 7.28, 42.46], [-3.26, 4.2, 42.1], [-2.14, 5.66, 41.08], [-5.07, 4.38, 41.09], [-3.89, 7.86, 41.08], [-5.45, 6.42, 40.08], [-2.37, 7.29, 39.24], [-5.68, 8.05, 38.24], [-6.75, 5.33, 38.23], [-3.93, 5.86, 38.23], [-3.23, 4.17, 37.22], [-5.48, 6.43, 36.86], [-4.36, 7.88, 35.84], [-7.29, 6.6, 35.85], [-4.78, 4.74, 35.85], [-2.29, 7.25, 34.83], [-4.8, 9.74, 33.95], [-7.12, 5.5, 32.44], [-3.35, 6.29, 32.75], [-4.92, 4.03, 32.88], [-5.42, 6.16, 33.47], [-2.52, 7.67, 31.43], [-5.52, 5.02, 28.86], [-4.25, 7.49, 29.6], [-7.19, 7.13, 29.92], [-3.48, 4.56, 31.08]], "relaxed_positions_A": [[-8.0, 10.01, 7.45], [-8.0, 8.01, 8.83], [-6.0, 8.01, 10.24], [-6.0, 10.01, 11.66], [-8.0, 10.0, 13.08], [-8.0, 12.0, 14.49], [-10.0, 8.0, 15.9], [-6.0, 10.0, 17.32], [-8.0, 10.0, 18.73], [-8.0, 8.0, 20.15], [-6.0, 8.0, 21.56], [-6.0, 10.0, 22.98], [-8.0, 9.99, 24.45], [-7.96, 7.87, 25.77], [-5.94, 7.99, 27.18], [-6.67, 10.0, 28.28], [-6.81, 10.02, 6.51], [-9.19, 10.01, 6.51], [-4.0, 6.01, 7.45], [-4.0, 4.01, 8.83], [-2.0, 4.01, 10.24], [-2.0, 6.01, 11.66], [-4.0, 6.0, 13.08], [-4.0, 8.0, 14.49], [-6.0, 4.0, 15.9], [-2.0, 6.0, 17.32], [-4.0, 6.0, 18.73], [-4.0, 4.0, 20.15], [-2.0, 4.0, 21.56], [-2.0, 6.0, 22.98], [-3.99, 6.03, 24.36], [-3.95, 4.09, 25.79], [-1.97, 3.9, 27.21], [-1.25, 5.88, 28.43], [-2.81, 6.02, 6.51], [-5.19, 6.01, 6.51], [-8.0, 6.01, 7.45], [-4.0, 8.01, 8.83], [-6.0, 4.01, 10.24], [-6.0, 6.01, 11.66], [-8.0, 6.0, 13.08], [-8.0, 8.0, 14.49], [-6.0, 8.0, 15.9], [-6.0, 6.0, 17.32], [-8.0, 6.0, 18.73], [-4.0, 8.0, 20.15], [-6.0, 4.0, 21.56], [-6.0, 6.0, 22.98], [-8.0, 5.93, 24.35], [-3.93, 7.99, 25.82], [-1.94, 7.9, 27.25], [-6.02, 6.67, 29.26], [-6.81, 6.02, 6.51], [-5.19, 10.01, 6.51], [0.01, 2.01, 7.45], [0.0, 0.01, 8.83], [-10.0, 8.01, 10.24], [2.0, 2.0, 11.66], [0.0, 2.0, 13.08], [0.0, 4.0, 14.49], [2.0, 4.0, 15.9], [-10.0, 10.0, 17.32], [0.0, 2.0, 18.73], [0.0, 0.0, 20.15], [-10.0, 8.0, 21.56], [-10.0, 10.0, 22.98], [0.0, 2.0, 24.35], [3.97, 4.08, 25.83], [-9.97, 8.02, 27.15], [-9.14, 9.91, 28.4], [1.19, 2.02, 6.51], [-1.19, 2.01, 6.51], [0.01, 6.01, 7.45], [0.0, 4.01, 8.83], [2.0, 4.01, 10.24], [-2.0, 2.0, 11.66], [0.0, 6.0, 13.08], [-4.0, 4.0, 14.49], [-2.0, 4.0, 15.9], [-2.0, 2.0, 17.32], [0.0, 6.0, 18.73], [0.0, 4.0, 20.15], [2.0, 4.0, 21.56], [-2.0, 2.0, 22.98], [0.0, 5.99, 24.45], [0.07, 3.9, 25.85], [2.03, 4.0, 27.41], [-2.78, 2.02, 28.55], [-2.81, 2.02, 6.51], [-1.19, 6.01, 6.51], [1.99, 3.01, 49.42], [-7.98, 10.52, 48.67], [-9.1, 7.74, 48.67], [-6.19, 8.22, 48.66], [-10.86, 7.92, 47.57], [-7.78, 8.84, 47.4], [-6.65, 10.25, 46.29], [-9.56, 9.02, 46.29], [-0.43, 0.52, 46.29], [-4.63, 9.73, 45.26], [-10.91, 7.95, 44.4], [-8.89, 7.38, 43.4], [-5.95, 8.66, 43.39], [-8.47, 10.52, 43.4], [-7.77, 8.83, 42.38], [-4.68, 9.76, 42.03], [-7.56, 7.21, 41.0], [-6.49, 9.93, 41.02], [-9.31, 9.41, 41.01], [-10.87, 7.97, 40.01], [-7.8, 8.84, 39.16], [0.89, 1.6, 38.17], [-8.18, 10.88, 38.16], [-9.36, 7.41, 38.16], [-4.65, 9.72, 37.15], [-10.9, 7.98, 36.79], [-9.78, 9.43, 35.77], [3.29, 4.15, 35.78], [-6.2, 10.3, 35.78], [-7.79, 8.88, 34.64], [2.06, 3.05, 33.95], [-8.07, 10.52, 32.52], [-8.9, 7.74, 32.65], [-6.03, 8.44, 32.63], [-10.86, 8.0, 31.42], [-7.64, 8.77, 31.43], [-6.3, 9.71, 30.0], [-9.27, 9.54, 30.14], [-0.57, 0.79, 30.19], [-4.64, 9.78, 31.36], [-3.34, 4.34, 49.42], [-1.31, 3.85, 48.67], [1.57, 5.07, 48.67], [0.47, 1.56, 48.66], [-0.19, 5.25, 47.57], [-1.11, 2.17, 47.4], [0.02, 3.58, 46.29], [-2.89, 2.35, 46.29], [-1.77, 5.85, 46.29], [2.04, 3.06, 45.26], [-0.24, 5.29, 44.4], [1.78, 4.72, 43.4], [0.72, 1.99, 43.39], [-1.8, 3.85, 43.4], [-1.1, 2.17, 42.38], [1.99, 3.09, 42.03], [3.11, 4.54, 41.0], [0.18, 3.26, 41.02], [-2.64, 2.74, 41.01], [-0.21, 5.3, 40.01], [-1.13, 2.17, 39.16], [-0.44, 6.94, 38.17], [-1.51, 4.22, 38.16], [1.31, 4.74, 38.16], [2.01, 3.06, 37.15], [-0.23, 5.31, 36.79], [-3.12, 2.76, 35.77], [-2.05, 5.48, 35.78], [0.47, 3.63, 35.78], [-1.04, 2.14, 34.69], [-3.14, 4.34, 33.99], [-1.32, 3.73, 32.97], [1.77, 5.03, 32.71], [0.69, 1.7, 32.59], [-0.33, 5.43, 32.05], [-1.04, 2.29, 31.51], [-0.06, 3.87, 30.57], [-2.79, 2.57, 30.27], [-1.74, 6.03, 30.12], [2.0, 3.3, 31.2], [-4.68, 9.68, 49.42], [-6.64, 5.19, 48.67], [-3.77, 6.4, 48.67], [-0.86, 6.89, 48.66], [-5.52, 6.58, 47.57], [-2.44, 7.5, 47.4], [-5.31, 4.91, 46.29], [-4.22, 7.69, 46.29], [-7.1, 7.18, 46.29], [-3.3, 4.39, 45.26], [-5.57, 6.62, 44.4], [-3.55, 6.05, 43.4], [-4.62, 3.33, 43.39], [-7.14, 5.19, 43.4], [-2.43, 7.5, 42.38], [-3.35, 4.42, 42.03], [-2.23, 5.87, 41.0], [-5.16, 4.6, 41.02], [-3.98, 8.07, 41.01], [-5.54, 6.64, 40.01], [-2.46, 7.51, 39.16], [-5.77, 8.27, 38.17], [-6.84, 5.55, 38.16], [-4.02, 6.07, 38.16], [-3.32, 4.39, 37.15], [-5.57, 6.65, 36.79], [-4.45, 8.1, 35.77], [-7.38, 6.82, 35.78], [-4.87, 4.96, 35.78], [-2.42, 7.56, 34.64], [-4.84, 9.91, 34.05], [-7.11, 5.3, 32.9], [-2.91, 6.29, 32.68], [-4.76, 4.17, 32.37], [-5.25, 6.33, 33.01], [-2.58, 7.83, 31.33], [-6.09, 4.96, 28.7], [-4.94, 6.54, 30.65], [-7.58, 7.14, 29.98], [-3.44, 4.74, 30.69]], "largest_force_eV_per_A": 0.023}, "notes_on_the_results": {"warnings": ["The slab of NaBiO₃ carries a field, by which its levels are put 0.24 eV lower at the interface than in its middle. The values are less sure for that.", "In r²SCAN's narrower gaps the two crystals' bands overlap, so charge that passes between them may make the offsets too small.", "The joined cell has rearranged, moving an atom of O in NaBiO₃ by 2.0 Å, and another search could end elsewhere.", "The crystals have begun to react or mix, and the values include that. These atoms have lost at least half of their shortest bonds to their own crystal, and are bonded to the other: 1 Ge of Ge (from Ge to O) and 1 O of NaBiO₃ (from Bi to Ge)."]}, "run_times": ["structure search with the learned potential PET-MAD and D3 (210 atoms): 507 s on 16 vCPUs (Intel Xeon).", "r²SCAN+rVV10 potentials and edges of a bulk crystal in our DFT code, 2 runs (2 to 10 atoms): 3 to 9 s each on 16 vCPUs (AMD EPYC).", "HSE06 band edges of a bulk crystal in our DFT code, 2 runs (2 to 10 atoms): 4 to 9 s each on 16 vCPUs (AMD EPYC).", "r²SCAN+rVV10 relaxation of a slab in our DFT code, 3 runs (90 to 210 atoms): 153 to 2,718 s each on 16 vCPUs (AMD EPYC, Intel Xeon).", "r²SCAN+rVV10 single point of a slab in our DFT code, 3 runs (90 to 210 atoms): 87 to 303 s each on 16 vCPUs (AMD EPYC, Intel Xeon)."]}